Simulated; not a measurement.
{"property": "nucleation of a metal on a surface: a small cluster, flat against heaped", "metal": "Sb", "atoms": 3, "substrate": "β-Si₃N₄(10-10) with 4.5 NH₂ and 4.5 NH per nm²", "series": ["Sb clusters on β-Si₃N₄(10-10) with 4.5 NH₂ and 4.5 NH per nm², by the number of atoms", "Clusters of 3 atoms on β-Si₃N₄(10-10) with 4.5 NH₂ and 4.5 NH per nm², by the metal", "Clusters of 3 Sb atoms, by the substrate"], "slab": "The slab was cut from the bulk crystal, with six planes of Si. Its lowest layers are held at the bulk's places, and their cut bonds are capped with H. Its top was annealed with the learned potential PET-MAD-S 1.6, and r²SCAN+rVV10 then chose among several forms. Its cell has 120 atoms.", "method": "Plane-wave PAW DFT, with a dipole correction, a 2×2 k-mesh and 0.03 eV of Gaussian smearing, from which the energies are extrapolated to none. r²SCAN+rVV10 (cutoff 510 eV) chose the structures. PBEsol (510 eV) and rev-vdW-DF2 (510 eV) relaxed those again wherever they give a value, with no wider search. All are on r²SCAN+rVV10's lattice. In the DFT code each final energy had a search for lower electronic states with collinear spins, which doesn't try every magnetic order. There is no spin–orbit, zero-point or thermal term, and no vibrations were calculated. The free atom is in each method's lowest state, which needn't be the real atom's.", "search": "The learned potentials PET-MAD-S v1.6.0 and PET-OMat-S v1.0.0 (with D3) and a third one relaxed 410 random, grown and altered starts, and any that split or came within 4.3 Å of its periodic image was dropped. r²SCAN+rVV10 at 450 eV on a 1×1 k-mesh shifted off Γ began to relax 18 of their low structures, and went on with 8, of which 3 had the full settings. A potential also chose some of the relaxations' steps, but every structure here ends on DFT's own forces (at most 0.06 eV/Å, or 0.08 in the other relaxed methods).", "definitions": "A cluster is heaped if an atom sits on top of others, or stands over 1.2 Å above one and clearly further from the slab, so an upright one counts. Any other is called flat, and can be tilted, puckered or even three-dimensional. Either may be a saddle. One under which a bond of the slab has parted counts apart, as reacted. Reactions, alloying and defects weren't searched for. But for their difference, the energies are of the lower of flat and heaped, and a positive binding is a gain.", "known_errors": "This method missed our own marks against measurements. In r²SCAN+rVV10, dimers' binding on metals had a median error of 47% (0.09 eV; always guessing the measured median gives 34%), too strong in 6 of 14, with the right sign in 10 of 11 changes over 0.1 eV. Lone atoms' binding, nearly all on metals, had a median error of 26% (0.53 eV; always guessing the measured median gives 15%), too strong in 21 of 26, with the right sign in 48 of 62 changes over 0.1 eV. Whether the flat cluster of six is the lower gave the observed wetting in 50 of 59 pairs, and wrongly said 'wets' in 9 and 'does not wet' in 0, while guessing that metals alone are wetted gets 50. No nitride, silica or passivated face was among these. A search of twice the effort from another seed, on 25 random pairs of this sort, ended over 0.1 eV lower for 8 of 129 structures and as much higher for 1 (by at most 1.2 eV, or 11% of that one's binding against free atoms). It found 6 forms that the first hadn't, and missed 3. With a denser mesh (and a metal one layer thicker) or a wider sheet, the binding per atom of 12 clusters of four against free atoms moved by at most 0.09 eV (2%). Heaped less flat moved by at most 0.11 eV (10% of its mean size), but for one case whose new search missed the lowest heap, by 2.0 eV.", "doubts": ["Some of these results are doubtful; see the notes after them."], "energies_eV": {"heaped less flat, for the whole cluster (positive if flat is lower)": {"r²SCAN+rVV10": -0.08, "PBEsol": -0.11, "rev-vdW-DF2": -0.05}, "binding per atom, against lone adatoms": {"r²SCAN+rVV10": 1.73, "PBEsol": 1.81, "rev-vdW-DF2": 1.71}, "binding of the last atom, against a lone adatom": {"r²SCAN+rVV10": 2.4, "PBEsol": 2.47, "rev-vdW-DF2": 2.23}, "binding per atom, against free atoms": {"r²SCAN+rVV10": 2.14, "PBEsol": 2.37, "rev-vdW-DF2": 2.28}}, "agreement_on_the_sign": {"heaped less flat, for the whole cluster (positive if flat is lower)": "too close to tell, as a value is within 0.05 eV of zero", "binding per atom, against lone adatoms": "all 3 methods agree"}, "structures_in_r²SCAN+rVV10": {"surface_cell_ang": [[11.56, 0.0], [-1.57, 11.45]], "flat": {"shape": "planar", "raised_atoms": 0, "distances_between_neighbours_ang": [2.76, 2.76, 2.78], "each_atom's_nearest_in_the_slab_ang": ["H 2.72", "H 2.77", "N 2.34, H 2.67, H 2.67"], "heights_over_the_clean_slab's_highest_atom_but_H_ang": [1.43, 1.46, 1.95], "largest_move_of_a_slab_atom_but_H_ang": 0.3, "bader_charge_e": -0.08, "atoms'_Hirshfeld_moments_muB": [0.5, 0.5, 0.0], "moment_of_the_cell_muB": 1.0, "highest_filled_and_lowest_empty_level_on_the_mesh_from_the_vacuum_eV": [-4.19, -3.07], "binding_within_the_cluster_lifted_off_and_frozen_eV": 5.12, "binding_of_that_frozen_cluster_to_the_slab_eV": 1.23, "distance_to_its_periodic_image_ang": 9.0, "atoms_from_its_middle_ang": ["Sb 1.57 -0.26 -0.19", "Sb -0.60 1.48 -0.15", "Sb -0.97 -1.22 0.34"], "nearest_slab_atoms_ang": ["N -1.84 -2.27 -1.56", "H -2.83 -2.12 -1.34", "H -1.52 -3.22 -1.33", "H 1.65 -0.46 -2.90", "H -0.40 1.33 -2.91", "H -3.35 0.06 -1.07", "H 0.70 -3.38 -1.09", "H 2.27 2.75 -1.32", "H 0.74 4.40 -1.26"]}, "heaped": {"shape": "planar", "raised_atoms": 1, "distances_between_neighbours_ang": [2.77, 2.77, 2.78], "each_atom's_nearest_in_the_slab_ang": ["N 2.33", "H 2.82, H 2.89, H 3.14, H 3.23", "H 3.44"], "heights_over_the_clean_slab's_highest_atom_but_H_ang": [1.06, 1.28, 3.37], "largest_move_of_a_slab_atom_but_H_ang": 0.34, "bader_charge_e": -0.1, "atoms'_Hirshfeld_moments_muB": [0.0, 0.4, 0.6], "moment_of_the_cell_muB": 1.0, "highest_filled_and_lowest_empty_level_on_the_mesh_from_the_vacuum_eV": [-4.21, -3.08], "binding_within_the_cluster_lifted_off_and_frozen_eV": 5.12, "binding_of_that_frozen_cluster_to_the_slab_eV": 1.31, "distance_to_its_periodic_image_ang": 8.9, "atoms_from_its_middle_ang": ["Sb 0.81 -1.09 -0.84", "Sb -0.28 1.45 -0.62", "Sb -0.53 -0.35 1.46"], "nearest_slab_atoms_ang": ["N -0.76 -2.48 -1.85", "H -0.47 -3.40 -1.50", "H 0.62 0.86 -3.23", "H -1.70 -2.19 -1.52", "H -2.50 -0.26 -1.35", "H 1.72 -3.87 -1.37", "H 2.83 -1.05 -3.22", "H -1.48 2.69 -3.25", "H 1.47 3.99 -1.57"]}}, "lone_adatom": {"binding_against_the_free_atom_eV": {"r²SCAN+rVV10": 0.41, "PBEsol": 0.56, "rev-vdW-DF2": 0.57}, "in_r²SCAN+rVV10": {"each_atom's_nearest_in_the_slab_ang": ["N 2.25"], "heights_over_the_clean_slab's_highest_atom_but_H_ang": [0.83], "largest_move_of_a_slab_atom_but_H_ang": 0.19, "bader_charge_e": -0.09, "atoms'_Hirshfeld_moments_muB": [0.8], "moment_of_the_cell_muB": 1.0, "highest_filled_and_lowest_empty_level_on_the_mesh_from_the_vacuum_eV": [-3.55, -2.62]}}, "free_atom's_unpaired_electrons": {"r²SCAN+rVV10": 3.0, "PBEsol": 3.0, "rev-vdW-DF2": 3.0, "HSE06+D3(BJ)": 3.0}, "clean_slab_in_r²SCAN+rVV10": {"band_edges_from_the_vacuum_on_a_2x2_mesh_through_Gamma_eV": [-4.8, -0.71]}, "other_runs": "Those of the lone adatom, the clean slab and the other references are in this pair's record of two atoms, and each smaller cluster's in its own.", "notes_on_the_results": {"doubts": ["Under the flat cluster of 2, a slab atom over 4.5 Å away moved by 1.4 Å, so its energy may include a change of the surface itself."]}, "run_times": ["relaxations with a learned potential, and not DFT, 4 runs (123 atoms): 1 to 32 s each on one shared H100.", "search for a cluster's structures on the learned potential PET-MAD-S v1.6.0 (123 atoms): 1,132 s on 8 vCPUs (AMD EPYC).", "search for a cluster's structures on the learned potential PET-OMat-S v1.0.0 (123 atoms): 1,116 s on 8 vCPUs (AMD EPYC).", "r²SCAN+rVV10 points of a first look at a cluster, in the DFT code, 10 runs (123 atoms): 11 to 12 s each on one H100.", "r²SCAN+rVV10 points of a first look at a cluster (first steps chosen on PET-MAD-S v1.6.0, corrected to them), in the DFT code, 4 runs (123 atoms): 20 to 22 s each on one H100.", "r²SCAN+rVV10 points of a first look at a cluster (first steps chosen on PET-OMat-S v1.0.0, corrected to them), in the DFT code, 4 runs (123 atoms): 18 to 30 s each on one H100.", "r²SCAN+rVV10 points that relax a cluster (first steps chosen on PET-MAD-S v1.6.0, corrected to them), in the DFT code, 4 runs (123 atoms): 16 to 28 s each on one H100.", "r²SCAN+rVV10 points that relax a cluster, in the DFT code (123 atoms): 9 s on one H100.", "r²SCAN+rVV10 points that relax a cluster (first steps chosen on PET-OMat-S v1.0.0, corrected to them), in the DFT code, 3 runs (123 atoms): 19 to 30 s each on one H100.", "r²SCAN+rVV10 points that relax a cluster, with the search for lower states, in the DFT code (123 atoms): 24 s on one H100.", "r²SCAN+rVV10 points that relax a cluster, with the search for lower states (first steps chosen on PET-MAD-S v1.6.0, corrected to them), in the DFT code, 2 runs (123 atoms): 31 to 33 s each on one H100.", "PBEsol points that relax a cluster, with the search for lower states, in the DFT code (123 atoms): 28 s on one H100.", "rev-vdW-DF2 points that relax a cluster, with the search for lower states, in the DFT code (123 atoms): 27 s on one H100.", "r²SCAN+rVV10 single points of a cluster lifted off its slab, with the search for lower states, in the DFT code, 2 runs (3 atoms): 9 to 12 s each on one H100.", "PBEsol points that relax a cluster, with the search for lower states (first steps chosen on PET-MAD-S v1.6.0, corrected to them), in the DFT code (123 atoms): 40 s on one H100.", "rev-vdW-DF2 points that relax a cluster, with the search for lower states (first steps chosen on PET-MAD-S v1.6.0, corrected to them), in the DFT code (123 atoms): 29 s on one H100."]}